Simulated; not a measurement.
{"material": "P-6m2 ZrTe(10-10) on Cmcm Sr₂Ta₂O₇(010)", "family": "metals on semiconductors and insulators", "design": {"substrate": "Sr2Ta2O7", "film": "ZrTe", "fit": 1}, "method": "One abrupt interface between two stoichiometric slabs in vacuum, at 0 K, with the film strained to the substrate. Indices are on the axes of each space group's standard setting. Each crystal was relaxed beforehand in r²SCAN+rVV10 in VASP. The learned potential PET-MAD ranked its faces and endings, and with D3 chose the arrangement, and but for magnetic metals and some other magnets set the film's thinning and inner displacements and each slab's far face, which DFT holds as they are. r²SCAN+rVV10 in our DFT code (PAW, 480 eV, dipole correction) relaxed up to 6 Å on each side of the interface, and the same atoms of each slab alone, for up to three pairs of endings. The values are those of the pair with the highest work of separation less the cost of its two cuts, which is the potential's less what the bare slabs gain in DFT. Band edges are those of the unstrained bulk crystals in HSE06, plus any spin–orbit shift from r²SCAN in VASP, lined up by the atoms' potentials in each slab's middle, and followed to the interface along any field there.", "check_against_measurements": {"summary": "The barriers were compared with published measurements on 249 pairs, whatever face was measured and with a pair's two barriers related by its measured gap, and were 0.45 eV off for electrons and 0.53 for holes (root mean square), with the largest misses on wide gaps. Their differences between two substrates under one metal beat predicting none, though for electrons only narrowly without the gaps of over 5 eV, but those between two metals on one substrate didn't: they were 0.44 eV off against 0.38, though 70% of those measured at 0.2 eV or more had the right sign. The works were compared with those of 62 pairs, mostly from liquid drops on ceramics or glass and then raised by 28% (the median by which the solid metals' calculated surface energies exceed their liquids' measured surface tensions), and were 0.76 J/m² too high on average, most of all on nitrides, SiC and diamond, and their differences were worse than predicting none (1.04 against 0.54 J/m²). The dipole is unchecked. Where two metals' barriers were calculated to differ by 0.65 eV or more, the measured difference was typically a third of that, so a ranking of metals is the calculation's, and may not hold in real contacts. The 25 electron barriers that were calculated at 0.6 eV or less, with 1.5 eV or more for holes, were 0.5 eV too low on average. About a fifth of the library was added after this comparison: most of its magnets, ordered alloys and semimetals, every crystal of over 24 atoms, and those with Pr, Nd or a noble gas. Eleven electron barriers with those metals, seven of them Cr's, were then 0.77 eV off, or 0.43 without Cr on BN, which was 2.2 eV too low. Three more were stopped unfinished.", "properties": {"electron barrier": {"bar": "missed, with an error in a change of substrate of 0.63 eV, against a bar of 0.40 and 1.31 for predicting no change", "least_change_taken_as_resolved": "0.65 eV"}, "hole barrier": {"bar": "missed, with an error in a change of substrate of 0.80 eV, against a bar of 0.40 and 1.71 for predicting no change", "least_change_taken_as_resolved": "0.8 eV"}}, "failed": {"a barrier's change between two metals on one substrate": "an error of 0.44 eV, against a bar of 0.40 and 0.38 for predicting no change", "work of separation": "an error in a change of 1.04 J/m², against a bar of 0.45 and 0.54 for predicting no change"}}, "known_limit": "Against measurements of liquid metals on crystals with a gap, this method's works of separation did worse than predicting no change. They are those of ideal, clean faces, and can be many times the measured ones, above all on diamond, SiC and nitrides. Our DFT code often warns that a k-mesh, which is shifted off Γ, lacks the crystal's symmetry. For 107 bulk crystals with that warning, the HSE06 gaps were within 0.1 eV of VASP's. Its effect on the slabs is untested.", "warnings": ["Nothing tests how far the two crystals would react in time, or whether this interface could be grown. Other faces, endings or oxygen contents can give very different values."], "substrate": {"formula": "Sr2Ta2O7", "space_group": "Cmcm", "lattice_lengths_A": [3.955, 27.185, 5.689], "face": "(010)", "cells_in_the_ending": 1, "outer_planes_before_relaxing": "SrO₂, TaO at 1.6 Å", "on_the_relaxed_bare_face": "each element's outermost atom lies at a depth of 0.0 Å for O, 0.5 Å for Sr and 1.2 Å for Ta", "hse06_gap_eV": 4.36, "r2scan_rvv10_gap_without_spin_orbit_coupling_eV": 3.43, "spin_orbit_coupling_included": true, "bare_ionisation_energy_eV": 7.56, "bare_electron_affinity_eV": 3.2}, "film": {"formula": "ZrTe", "space_group": "P-6m2", "lattice_lengths_A": [3.785, 3.785, 3.873], "face": "(10-10)", "cells_in_the_ending": 1, "outer_planes_before_relaxing": "Te, Zr at 1.1 Å", "on_the_relaxed_bare_face": "each element's outermost atom lies at a depth of 0.0 Å for Te and 1.2 Å for Zr", "note": "The lattice lengths are the unstrained crystal's, and the bare levels the strained film's.", "bare_work_function_eV": 4.68}, "fit": "3 cells of ZrTe(10-10) on 2 of Sr₂Ta₂O₇(010), with [0001] along [100], in 45.0 Å² and 112 atoms; the film is strained by +2.1% and +0.2% in the plane and −1.1% along its normal", "values": {"electron_barrier_eV": 1.43, "hole_barrier_eV": 2.93, "work_of_separation_J_per_m2": 0.4, "shortest_distance_across_A": 3.43, "interface_dipole_eV": 0.05}, "standard_errors": {}, "definitions": {"electron_barrier_eV": "The substrate's conduction edge less the Fermi level.", "hole_barrier_eV": "The Fermi level less the substrate's valence edge.", "work_of_separation_J_per_m2": "The energy to part the interface into two relaxed slabs, with the film still strained.", "shortest_distance_across_A": "The shortest distance between an atom of the substrate and one of the film.", "interface_dipole_eV": "How far joining raises the film's levels against the substrate's, from where a common vacuum level puts them."}, "search": ["the learned potential PET-MAD, with D3's dispersion, relaxed 32 placings, and has a work of separation of 0.41 J/m² for this one", "Sr₂Ta₂O₇ ends, before relaxing and in one cell of its face, in SrO₂, TaO at 1.6 Å", "ZrTe ends, before relaxing and in one cell of its face, in Te, Zr at 1.1 Å"], "other_endings": [], "bonding": "shortest distance across 3.43 Å (Te–Sr, the film's atom first); contacts within 1.17 times their covalent radii and 0.7 Å of both atoms' shortest: Te–Sr 6.7 per nm² at 3.43–3.75 Å", "structure": {"cell_A": [[3.955, 0.0, 0.0], [0.0, 11.379, 0.0], [0.0, 0.0, 51.2]], "symbols": "Sr O O Ta O O O Ta Sr O O O O Sr Ta O O O Ta O O Sr Sr O O Ta O O O Ta Sr O O O O Sr Ta O O O Ta O O Sr Sr O O Ta O O O Ta Sr O O O O Sr Ta O O O Ta O O Sr Sr O O Ta O O O Ta Sr O O O O Sr Ta O O O Ta O O Sr Zr Te Zr Te Zr Te Zr Te Zr Te Zr Te Zr Te Zr Te Zr Te Zr Te Zr Te Zr Te", "substrate_atoms": 88, "positions_from_the_learned_potential_A": [[0.0, 4.26, 7.03], [1.98, 2.86, 6.52], [1.98, 11.35, 6.53], [1.98, 1.42, 7.64], [0.0, 1.42, 8.0], [1.97, 2.82, 9.36], [1.98, 0.03, 9.37], [1.98, 4.27, 10.59], [0.01, 1.42, 10.61], [0.0, 4.27, 10.8], [1.98, 2.84, 12.08], [1.98, 0.0, 12.08], [3.95, 1.42, 13.36], [3.95, 4.27, 13.54], [1.98, 1.42, 13.58], [1.98, 2.89, 14.79], [1.98, 5.64, 14.79], [3.95, 4.27, 16.15], [1.98, 4.27, 16.43], [1.98, 2.91, 17.71], [1.98, 5.63, 17.71], [3.95, 1.42, 17.87], [1.98, 4.27, 19.89], [0.0, 2.78, 20.05], [0.0, 0.06, 20.05], [0.0, 1.42, 21.32], [1.98, 1.42, 21.61], [3.95, 2.8, 22.97], [3.95, 0.05, 22.97], [0.0, 4.27, 24.18], [1.98, 1.42, 24.22], [1.98, 4.27, 24.39], [0.0, 2.84, 25.68], [0.0, 0.0, 25.68], [1.98, 1.43, 26.97], [1.98, 4.28, 27.15], [0.0, 1.43, 27.17], [3.95, 2.84, 28.43], [3.95, 5.62, 28.34], [1.98, 4.26, 29.76], [3.95, 4.34, 30.11], [0.0, 2.93, 31.28], [0.0, 5.79, 31.2], [1.98, 1.54, 30.72], [0.0, 9.95, 7.03], [1.98, 8.55, 6.52], [1.98, 5.66, 6.53], [1.98, 7.11, 7.64], [0.0, 7.11, 8.0], [1.97, 8.51, 9.36], [1.98, 5.72, 9.37], [1.98, 9.96, 10.59], [0.01, 7.11, 10.61], [0.0, 9.96, 10.8], [1.98, 8.53, 12.08], [1.98, 5.69, 12.08], [3.95, 7.11, 13.36], [3.95, 9.96, 13.54], [1.98, 7.11, 13.58], [1.98, 8.58, 14.79], [1.98, 11.33, 14.79], [3.95, 9.96, 16.15], [1.98, 9.96, 16.43], [1.98, 8.6, 17.71], [1.98, 11.32, 17.71], [3.95, 7.11, 17.87], [1.98, 9.96, 19.89], [0.0, 8.47, 20.05], [0.0, 5.75, 20.05], [0.0, 7.11, 21.32], [1.98, 7.11, 21.61], [3.95, 8.49, 22.97], [3.95, 5.74, 22.97], [0.0, 9.96, 24.18], [1.98, 7.11, 24.22], [1.98, 9.96, 24.39], [0.0, 8.53, 25.68], [0.0, 5.69, 25.68], [1.98, 7.12, 26.97], [1.98, 9.95, 27.15], [0.0, 7.12, 27.18], [3.95, 8.56, 28.4], [3.95, 11.33, 28.37], [1.98, 9.99, 29.76], [3.95, 10.01, 30.11], [0.0, 8.62, 31.3], [3.95, 0.1, 31.19], [1.98, 7.23, 31.15], [3.95, 9.16, 44.68], [1.97, 11.05, 44.06], [3.95, 7.25, 41.86], [1.97, 9.14, 40.76], [3.95, 9.15, 38.6], [1.97, 11.05, 37.52], [3.95, 7.25, 35.38], [1.97, 9.15, 34.15], [3.95, 1.57, 44.68], [1.97, 3.47, 44.06], [3.95, 11.04, 41.86], [1.97, 1.56, 40.76], [3.95, 1.56, 38.6], [1.97, 3.46, 37.51], [3.95, 11.03, 35.37], [1.97, 1.56, 34.16], [3.95, 5.36, 44.68], [1.97, 7.26, 44.06], [3.95, 3.46, 41.86], [1.97, 5.35, 40.76], [3.95, 5.35, 38.6], [1.97, 7.25, 37.52], [3.95, 3.46, 35.36], [1.97, 5.35, 34.15]], "relaxed_positions_A": [[0.0, 4.26, 7.03], [1.98, 2.86, 6.52], [1.98, 11.35, 6.53], [1.98, 1.42, 7.64], [0.0, 1.42, 8.0], [1.97, 2.82, 9.36], [1.98, 0.03, 9.37], [1.98, 4.27, 10.59], [0.01, 1.42, 10.61], [0.0, 4.27, 10.8], [1.98, 2.84, 12.08], [1.98, 0.0, 12.08], [3.95, 1.42, 13.36], [3.95, 4.27, 13.54], [1.98, 1.42, 13.58], [1.98, 2.89, 14.79], [1.98, 5.64, 14.79], [3.95, 4.27, 16.15], [1.98, 4.27, 16.43], [1.98, 2.91, 17.71], [1.98, 5.63, 17.71], [3.95, 1.42, 17.87], [1.98, 4.27, 19.89], [0.0, 2.78, 20.05], [0.0, 0.06, 20.05], [0.0, 1.42, 21.32], [1.98, 1.42, 21.61], [3.95, 2.8, 22.97], [3.95, 0.05, 22.97], [0.0, 4.27, 24.18], [1.98, 1.42, 24.22], [1.98, 4.27, 24.39], [0.0, 2.84, 25.68], [0.0, 0.0, 25.68], [1.98, 1.43, 26.97], [1.98, 4.28, 27.15], [0.0, 1.43, 27.16], [3.95, 2.83, 28.44], [3.95, 5.62, 28.35], [1.98, 4.26, 29.75], [3.95, 4.33, 30.11], [-0.0, 2.93, 31.29], [-0.0, 5.8, 31.18], [1.98, 1.53, 30.72], [0.0, 9.95, 7.03], [1.98, 8.55, 6.52], [1.98, 5.66, 6.53], [1.98, 7.11, 7.64], [0.0, 7.11, 8.0], [1.97, 8.51, 9.36], [1.98, 5.72, 9.37], [1.98, 9.96, 10.59], [0.01, 7.11, 10.61], [0.0, 9.96, 10.8], [1.98, 8.53, 12.08], [1.98, 5.69, 12.08], [3.95, 7.11, 13.36], [3.95, 9.96, 13.54], [1.98, 7.11, 13.58], [1.98, 8.58, 14.79], [1.98, 11.33, 14.79], [3.95, 9.96, 16.15], [1.98, 9.96, 16.43], [1.98, 8.6, 17.71], [1.98, 11.32, 17.71], [3.95, 7.11, 17.87], [1.98, 9.96, 19.89], [0.0, 8.47, 20.05], [0.0, 5.75, 20.05], [0.0, 7.11, 21.32], [1.98, 7.11, 21.61], [3.95, 8.49, 22.97], [3.95, 5.74, 22.97], [0.0, 9.96, 24.18], [1.98, 7.11, 24.22], [1.98, 9.96, 24.39], [0.0, 8.53, 25.68], [0.0, 5.69, 25.68], [1.98, 7.12, 26.97], [1.98, 9.95, 27.15], [0.0, 7.12, 27.17], [3.95, 8.54, 28.42], [3.95, 11.33, 28.37], [1.98, 9.98, 29.75], [3.95, 10.01, 30.11], [-0.0, 8.61, 31.27], [3.95, 0.09, 31.21], [1.98, 7.22, 30.9], [3.95, 9.16, 44.62], [1.97, 11.06, 44.0], [3.95, 7.25, 41.8], [1.97, 9.15, 40.69], [3.95, 9.15, 38.53], [1.97, 11.04, 37.47], [3.95, 7.25, 35.33], [1.97, 9.15, 34.11], [3.95, 1.58, 44.62], [1.97, 3.47, 44.0], [3.95, 11.04, 41.8], [1.97, 1.56, 40.69], [3.95, 1.56, 38.53], [1.97, 3.46, 37.46], [3.95, 11.03, 35.32], [1.97, 1.55, 34.15], [3.95, 5.37, 44.62], [1.97, 7.26, 44.0], [3.95, 3.46, 41.8], [1.97, 5.36, 40.69], [3.95, 5.35, 38.53], [1.97, 7.25, 37.47], [3.95, 3.47, 35.31], [1.97, 5.36, 34.11]], "largest_force_eV_per_A": 0.047}, "run_times": ["structure search with the learned potential PET-MAD and D3 (112 atoms): 153 s on 16 vCPUs (AMD EPYC).", "r²SCAN+rVV10 potentials and edges of a bulk crystal in our DFT code (22 atoms): 7 s on 16 vCPUs (AMD EPYC).", "HSE06 band edges of a bulk crystal in our DFT code (22 atoms): 16 s on 60 vCPUs (Intel Xeon).", "r²SCAN+rVV10 relaxation of a slab in our DFT code, 3 runs (24 to 112 atoms): 38 to 426 s each on 16 vCPUs (Intel Xeon).", "r²SCAN+rVV10 single point of a slab in our DFT code, 3 runs (24 to 112 atoms): 101 to 436 s each on 16 vCPUs (Intel Xeon)."]}